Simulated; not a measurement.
{"formula": "Sr3Ni", "space_group": "Pnma", "property": "Bader charges", "method": {"name": "r²SCAN, with Bader's analysis of the density", "program": "our DFT code", "known_error": "In our tests on over 100 crystals, our DFT code's and VASP's mean charges of an element differed by 0.01 e in the median, and by about 0.3 e at most, in perchlorates, where our DFT code's match a calculation with all the electrons."}, "notes": ["Sites are numbered by element in the order of the structure's list, and are given only where an element's atoms differ by 0.05 e or more.", "A Bader charge is not an oxidation state: in a salt it's usually smaller, and in an alloy it also counts how the atoms share the space.", "Our own script averages the atoms' charges, and gives any maximum of the density on a bond between two like atoms of a non-metal or metalloid to those atoms.", "Electrons between the atoms, as in an electride, count as an atom's unless the density has a maximum there."], "values": {"mean_charges_e": {"Sr": 0.83, "Ni": -2.48}, "charges_of_unlike_sites_e": {"Sr1": 0.87, "Sr2": 0.8}, "mean_basin_volumes_Å3": {"Sr": 32.8, "Ni": 54.3}}, "structure": {"cell": {"a": 7.985, "b": 10.729, "c": 7.138}, "sites": [["Sr", "4c", 0.0536, 0.25, 0.1626], ["Sr", "8d", 0.1663, 0.0756, 0.6749], ["Ni", "4c", 0.3797, 0.25, 0.9543]], "relaxed_in": "r²SCAN", "starting_structure": "a guess, made by putting other elements into another crystal's structure, and relaxing or resizing it with learned potentials"}, "ground_state": {"method": "r²SCAN", "program": "our DFT code", "energy_above_hull_meV_per_atom": 107, "magnetic_order": "none"}, "run_times": {"this_property": ["Our DFT code, r²SCAN single point with Bader charges (16 atoms, 150 k-points): 12 s on 16 vCPUs (AMD EPYC)."]}}